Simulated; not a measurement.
{"series": "Interstitials at the inversion domain boundary of the type IDB* on (1 0 -1 0) in wurtzite ZnO", "what_changes": "the guest", "about": "These values are gathered from the members' own records, and the series may have further members that aren't given here. A pair of members is compared in the methods that have both. The methods disagree on it if two put it in opposite orders, each by more than any stated margin, and it's otherwise too close to tell if one is within that margin. Signs are counted likewise. A percentage is null where the mean size is within the margin. Agreement between methods doesn't show that they're right.", "quantities": [{"quantity": "the segregation energy on the lowest site found in the fault's own layers, in eV", "methods_and_checks": ["Each energy is against a site far from the fault, and is negative where the fault binds the guest. r²SCAN relaxed a member in the DFT code, with plane waves and PAW, and any other functional is a single point on that structure, scaled to its own volume but for HSE06 and TASK. No segregation energy has been checked against a measurement."], "members": [{"member": "interstitial H, at a charge of +1", "r2SCAN": -0.365, "HSE06": -0.364, "PBEsol": -0.349}, {"member": "interstitial He, neutral", "r2SCAN": -0.282, "HSE06": -0.281, "PBEsol": -0.273}, {"member": "interstitial Li, at a charge of +1", "r2SCAN": -0.263, "HSE06": -0.232, "PBEsol": -0.256}, {"member": "interstitial Na, at a charge of +1", "r2SCAN": -0.77, "HSE06": -0.763, "PBEsol": -0.765}, {"member": "interstitial Cu, at a charge of +1", "r2SCAN": -0.867, "HSE06": -0.906, "PBEsol": -0.823}], "agreement": {"margin": 0.01, "all methods": {"on_each_member's_sign": {"agree": 5, "disagree": 0}, "on_each_pair's_order": {"agree": 10, "disagree": 0}}, "HSE06 against r2SCAN": {"on_each_member's_sign": {"agree": 5, "disagree": 0}, "on_each_pair's_order": {"agree": 10, "disagree": 0}, "mean_difference": 0.0002, "mean_absolute_difference_as_percent_of_the_mean_size": 3.1, "mean_absolute_difference_in_changes_between_members_as_percent_of_their_mean_size": 8.6}, "PBEsol against r2SCAN": {"on_each_member's_sign": {"agree": 5, "disagree": 0}, "on_each_pair's_order": {"agree": 10, "disagree": 0}, "mean_difference": 0.0162, "mean_absolute_difference_as_percent_of_the_mean_size": 3.2, "mean_absolute_difference_in_changes_between_members_as_percent_of_their_mean_size": 5.1}}}]}